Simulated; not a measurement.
{"formula": "Fr2KRhF6", "space_group": "Fm-3m", "property": "electric field gradients and quadrupole couplings", "method": {"name": "r²SCAN", "program": "dft", "known_error": "In our tests on 74 crystals, 83 quadrupole couplings of various elements lay typically 10% from the measured ones, and within 25% four times in five, though small ones can be far off."}, "notes": ["The gradients are for atoms at rest. Vzz is the tensor's principal value of largest size.", "The values leave out spin–orbit coupling.", "The remaining notes are on the crystal's structure and ground state.", "Nearly all the compounds of Fr from which the hull is built are copies of like elements' compounds, so a missing competing phase is likelier than usual.", "In our tests on compounds of Rh, Ir, Pd, Pt or Au with oxygen or a halogen, the gap in r²SCAN was typically 30 to 50% narrower than HSE06's, which may itself be too wide.", "With spin–orbit coupling a gap in r²SCAN is usually too narrow, so it needn't be nearer the real one than the gap without."], "values": {"sites": {"Fr": {"Vzz_1e21_V_per_m2": 0.0}, "K": {"Vzz_1e21_V_per_m2": 0.0}, "Rh": {"Vzz_1e21_V_per_m2": 0.0}, "F": {"Vzz_1e21_V_per_m2": 14.0, "asymmetry": 0.0, "Vzz_axis": "along ⟨100⟩ (towards a neighbouring Rh)"}}}, "structure": {"cell": {"a": 9.156}, "sites": [["Fr", "8c", 0.25, 0.25, 0.25], ["K", "4a", 0, 0, 0], ["Rh", "4b", 0.5, 0.5, 0.5], ["F", "24e", 0.2822, 0, 0]], "relaxed_in": "r²SCAN", "starting_structure": "a guess, made by putting other elements into another crystal's structure, with its cell estimated from like compounds, by learned potentials and a fit to DFT's volumes"}, "ground_state": {"method": "r²SCAN", "program": "dft", "energy_above_hull_meV_per_atom": 0, "magnetic_order": "none"}, "notes_on_the_results": {"notes": ["Among the atoms of F, Vzz lies along 3 different directions.", "By Löwdin's projections, F's p orbital along the axis of Vzz holds 1.76 electrons, and the two across it 1.97 each on average. These counts move charge from anions to cations, so they compare only between sites with like neighbours, and to about 0.03 electron. In our tests such counts followed large changes of a gradient, but not always those of about 10%."]}, "run_times": {"this_property": ["r²SCAN single point with electric field gradients (10 atoms, 6×6×6 k-mesh): 12 s on 4 vCPUs (Intel Xeon).", "r²SCAN single point (10 atoms, 6×6×6 k-mesh): 12 s on 4 vCPUs (Intel Xeon).", "Together these used 96 vCPU-seconds."]}}